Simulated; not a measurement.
{"formula": "AlAsS4", "space_group": "P-42c", "property": "orbital make-up of the electronic states", "method": {"name": "r²SCAN+rVV10, with Löwdin's projections of the states", "program": "our DFT code", "known_error": "In our tests on 61 crystals, our DFT code and VASP agreed within 0.05 eV on a centre and 1 point on a share nine times in ten, but another choice of orbitals often changes a share by 10 to 60% of itself, and typically moves a centre by 0.1 eV, or by 0.3 for an early metal's d and 0.7 for a metal's p."}, "notes": ["Our DFT code projects the states on free atoms' orbitals, made orthogonal by Löwdin's method, and our own script averages over energy, so counts and shares are approximate.", "A shell's centre is the mean energy of the middle 80% of its filled states, over all its element's atoms, and its marks are the means around their 10% and 90% points. Its count includes its share of the bonds, so a formally empty shell has one too.", "Energies are from the valence-band top, and states are counted down to −17 eV. A shell may have gaps between its marks, so its centre is a mean and needn't be a level. Weight in a distant band can pull a mark far out, and the centre too.", "The shares of the highest filled and the lowest empty state are means over any states that are degenerate with them. Those within 0.3 eV can differ, since a flatter band nearby can outweigh that state.", "The rest of the states lies in shells that aren't named, such as most elements' outer s, or in no orbital, as between the atoms.", "The remaining notes are on the crystal's structure and ground state.", "The gap in r²SCAN+rVV10 is typically 20 to 30% too narrow, by our tests."], "values": {"filled_shells": {"Al 3p": {"electrons_per_atom": 1.6, "centre_eV": null, "lower_mark_eV": null, "upper_mark_eV": -1.6}, "As 4s": {"electrons_per_atom": 1.4, "centre_eV": -12.43, "lower_mark_eV": -15.6, "upper_mark_eV": -8.0}, "As 4p": {"electrons_per_atom": 2.7, "centre_eV": null, "lower_mark_eV": null, "upper_mark_eV": -3.3}, "S 3p": {"electrons_per_atom": 4.5, "centre_eV": -2.2, "lower_mark_eV": -5.2, "upper_mark_eV": -0.5}}, "shares_within_0.3_eV_of_the_valence_band_top_percent": {"S 3p": 97, "As 4p": 1, "Al 3p": 1, "the rest": 2}, "shares_within_0.3_eV_of_the_conduction_band_bottom_percent": {"S 3p": 64, "As 4s": 27, "Al 3p": 3, "As 4p": 1, "the rest": 5}, "shares_of_the_highest_filled_state_percent": {"S 3p": 97, "As 4p": 1, "the rest": 2}, "shares_of_the_lowest_empty_state_percent": {"S 3p": 68, "As 4s": 26, "the rest": 6}}, "structure": {"cell": {"a": 5.874, "c": 8.735}, "sites": [["Al", "2a", 0, 0, 0.25], ["As", "2b", 0.5, 0, 0.25], ["S", "8n", 0.205, 0.2611, 0.6166]], "relaxed_in": "r²SCAN+rVV10", "starting_structure": "a guess, made by putting other elements into another crystal's structure, and relaxing or resizing it with learned potentials"}, "ground_state": {"method": "r²SCAN+rVV10", "program": "our DFT code", "energy_above_hull_meV_per_atom": 87, "magnetic_order": "none"}, "notes_on_the_results": {"notes": ["Part of Al 3p lies far down, among the s bands, which pull its lower mark down to −14.2 eV, and can pull its centre too, which comes out at −6.50 eV, so neither is given as a value.", "Part of As 4p lies far down, among the s bands, which pull its lower mark down to −12.9 eV, and can pull its centre too, which comes out at −6.54 eV, so neither is given as a value."]}, "run_times": {"this_property": ["Our DFT code, r²SCAN+rVV10 single point with density of states (12 atoms, 75 k-points, 700-point k-mesh for the density of states): 20 s on 16 vCPUs (AMD EPYC)."]}}